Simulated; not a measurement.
{"material": "P2/c ZnWO₄(110) on P2₁/c As₂Se₃(010)", "family": "junctions of semiconductors and insulators", "design": {"substrate": "As2Se3", "film": "ZnWO4", "fit": 1}, "method": "One abrupt interface between two stoichiometric slabs in vacuum, at 0 K, with the film strained to the substrate. Indices are on the axes of each space group's standard setting. Each crystal was relaxed beforehand in r²SCAN+rVV10 in VASP. The learned potential PET-MAD ranked its faces and endings, and with D3 chose the arrangement, and but for magnetic metals and some other magnets set the film's thinning and inner displacements and each slab's far face, which DFT holds as they are. r²SCAN+rVV10 in our DFT code (PAW, 480 eV, dipole correction) relaxed up to 6 Å on each side of the interface, and the same atoms of each slab alone, for up to three pairs of endings. The values are those of the pair with the highest work of separation less the cost of its two cuts, which is the potential's less what the bare slabs gain in DFT. Band edges are those of the unstrained bulk crystals in HSE06, plus any spin–orbit shift from r²SCAN in VASP, lined up by the atoms' potentials in each slab's middle, and followed to the interface along any field there.", "check_against_measurements": {"summary": "The valence offsets were compared with published measurements on 103 pairs, whatever face was measured, and the conduction offsets on 40, many of them derived from measured gaps. They were 0.91 and 0.93 eV off (root mean square). Half of the valence offsets were within 0.38 eV, but 19 missed by over 1 eV, and the worst by 3.9 eV. Sorted afterwards, those with a face that is said to be made neutral by a partly filled plane, or with a warning of a field, did no better than predicting no change, and those with a gap of over 6 eV were about 1.2 eV off. The work and the dipole are unchecked. About a fifth of the library was added after this comparison: most of its magnets, ordered alloys and semimetals, every crystal of over 24 atoms, and those with Pr, Nd or a noble gas.", "properties": {"valence offset": {"bar": "missed, with a mean error in a change of 0.92 eV, against a bar of 0.35 and 1.76 for predicting no change", "least_change_taken_as_resolved": "0.95 eV"}, "conduction offset": {"bar": "missed, with a mean error in a change of 0.70 eV, against a bar of 0.35 and 1.42 for predicting no change", "least_change_taken_as_resolved": "0.95 eV"}}}, "warnings": ["Nothing tests how far the two crystals would react in time, or whether this interface could be grown. Other faces, endings or oxygen contents can give very different values."], "caution": "Some of these results are doubtful; see the notes after them.", "substrate": {"formula": "As2Se3", "space_group": "P2_1/c", "lattice_lengths_A": [4.306, 9.982, 12.828], "face": "(010)", "cells_in_the_ending": 1, "outer_planes_before_relaxing": "Se₂, As₂Se at 1.0 Å, As₂Se at 2.2 Å, Se₂ at 3.0 Å", "on_the_relaxed_bare_face": "each element's outermost atom lies at a depth of 0.0 Å for Se and 0.8 Å for As", "hse06_gap_eV": 1.96, "r2scan_rvv10_gap_without_spin_orbit_coupling_eV": 1.47, "spin_orbit_coupling_included": true, "bare_ionisation_energy_eV": 5.66, "bare_electron_affinity_eV": 3.69}, "film": {"formula": "ZnWO4", "space_group": "P2/c", "lattice_lengths_A": [4.661, 5.689, 4.908], "face": "(110)", "cells_in_the_ending": 1, "outer_planes_before_relaxing": "O, O at 1.1 Å, ZnWO₂ at 1.8 Å, ZnWO₂ at 2.8 Å (the cut goes through a plane of O₂, and leaves it partly filled, with O)", "on_the_relaxed_bare_face": "each element's outermost atom lies at a depth of 0.0 Å for O, 1.5 Å for W and 2.1 Å for Zn", "note": "The lattice lengths are the unstrained crystal's, and the bare levels the strained film's.", "hse06_gap_eV": 4.35, "r2scan_rvv10_gap_without_spin_orbit_coupling_eV": 3.26, "spin_orbit_coupling_included": true, "bare_ionisation_energy_eV": 9.65, "bare_electron_affinity_eV": 5.3}, "fit": "3 cells of ZnWO₄(110) on 2 of As₂Se₃(010), with [1-1-1] along [100], in 104.4 Å² and 280 atoms; the film is strained by +0.6% and −4.1% in the plane and +3.1% along its normal", "values": {"valence_offset_eV": -3.85, "conduction_offset_eV": -1.47, "work_of_separation_J_per_m2": 0.19, "shortest_distance_across_A": 2.93, "interface_dipole_eV": 0.14, "alignment": "staggered (type II), with the lower conduction edge in ZnWO₄ and the higher valence edge in As₂Se₃"}, "standard_errors": {"work_of_separation_J_per_m2": 0.04, "valence_offset_eV": 0.66, "conduction_offset_eV": 0.66, "interface_dipole_eV": 0.21, "shortest_distance_across_A": 0.02}, "definitions": {"valence_offset_eV": "The film's valence edge less the substrate's.", "conduction_offset_eV": "The film's conduction edge less the substrate's.", "work_of_separation_J_per_m2": "The energy to part the interface into two relaxed slabs, with the film still strained.", "shortest_distance_across_A": "The shortest distance between an atom of the substrate and one of the film.", "interface_dipole_eV": "How far joining raises the film's levels against the substrate's, from where a common vacuum level puts them.", "standard_errors": "Rough allowances for tied endings, a field in a slab, charge in r²SCAN's bands or a semimetal's gap on the k-mesh. They aren't statistical, and leave out the method's own error."}, "search": ["the learned potential PET-MAD, with D3's dispersion, relaxed 32 placings of 2 pairs of endings, and has a work of separation of 0.27 J/m² for this one", "As₂Se₃ ends, before relaxing and in one cell of its face, in Se₂, As₂Se at 1.0 Å, As₂Se at 2.2 Å, Se₂ at 3.0 Å", "ZnWO₄ ends, before relaxing and in one cell of its face, in O, O at 1.1 Å, ZnWO₂ at 1.8 Å, ZnWO₂ at 2.8 Å (the cut goes through a plane of O₂, and leaves it partly filled, with O)"], "other_endings": ["in the same DFT with ZnWO₄ ending in ZnWO₂, O₂ at 0.8 Å, O₂ at 2.0 Å, ZnWO₂ at 2.7 Å, which ranks 0.00 J/m² behind: valence offset −2.60 eV, conduction offset −0.21 eV, dipole +0.24 eV and work of separation 0.27 J/m², with a bare ionisation energy of 8.50 eV for ZnWO₄ and O–Se nearest across (its joined cell's furthest atom, of O, moved 0.73 Å)", "another pair of endings ties with the first, in this ranking or in the potential's alone, so its values could have come first"], "bonding": "shortest distance across 2.93 Å (O–Se, the film's atom first); contacts within 1.17 times their covalent radii and 0.7 Å of both atoms' shortest: none", "structure": {"cell_A": [[8.613, 0.0, 0.0], [-0.109, 12.122, 0.0], [0.0, 0.0, 60.48]], "symbols": "Se Se As As Se Se As As Se Se Se Se As As Se Se As As Se Se Se Se As As Se Se As As Se Se Se Se As As Se Se As As Se Se Se Se As As Se Se As As Se Se Se Se As As Se Se As As Se Se Se Se As As Se Se As As Se Se Se Se As As Se Se As As Se Se Se Se As As Se Se As As Se Se Se Se As As Se Se As As Se Se O O W Zn O O O O Zn W O O O O W Zn O O O O Zn W O O O O W Zn O O O O Zn W O O O O W Zn O O O O Zn W O O O O W Zn O O O O Zn W O O O O W Zn O O O O Zn W O O O O W Zn O O O O Zn W O O O O W Zn O O O O Zn W O O O O W Zn O O O O Zn W O O O O W Zn O O O O Zn W O O O O W Zn O O O O Zn W O O O O W Zn O O O O Zn W O O O O W Zn O O O O Zn W O O O O W Zn O O O O Zn W O O O O W Zn O O O O Zn W O O", "substrate_atoms": 100, "positions_from_the_learned_potential_A": [[2.31, 10.37, 7.82], [2.38, 4.96, 7.98], [3.85, 12.05, 8.67], [3.94, 3.3, 8.82], [0.33, 7.64, 8.87], [2.53, 1.57, 9.81], [1.75, 9.35, 9.91], [1.75, 6.02, 10.03], [0.17, 11.0, 10.73], [0.22, 4.33, 10.91], [4.12, 7.92, 12.81], [4.18, 1.18, 13.09], [2.62, 6.2, 13.66], [2.61, 2.86, 13.87], [1.81, 10.65, 13.92], [4.01, 4.59, 14.88], [0.4, 8.92, 14.93], [0.52, 0.13, 15.15], [1.97, 7.25, 15.71], [2.02, 1.86, 15.99], [2.17, 10.26, 17.8], [2.23, 4.88, 18.08], [3.68, 11.99, 18.65], [3.8, 3.2, 18.86], [0.18, 7.53, 18.91], [2.39, 1.47, 19.87], [1.59, 9.26, 19.92], [1.58, 5.93, 20.14], [0.02, 10.94, 20.7], [0.07, 4.2, 20.98], [4.12, 7.92, 22.79], [4.18, 1.18, 23.07], [2.62, 6.2, 23.64], [2.61, 2.86, 23.86], [1.81, 10.65, 23.9], [4.01, 4.59, 24.86], [0.4, 8.92, 24.91], [0.52, 0.13, 25.13], [1.97, 7.25, 25.69], [2.02, 1.86, 25.97], [2.34, 10.31, 27.94], [2.36, 4.97, 28.03], [3.87, 12.02, 28.76], [3.94, 3.27, 28.75], [0.35, 7.63, 29.07], [2.52, 1.55, 29.78], [1.73, 9.37, 30.08], [1.79, 5.94, 30.14], [0.16, 11.07, 30.8], [0.23, 4.25, 30.93], [6.62, 10.37, 7.82], [6.69, 4.96, 7.98], [8.16, 12.05, 8.67], [8.25, 3.3, 8.82], [4.64, 7.64, 8.87], [6.84, 1.57, 9.81], [6.05, 9.35, 9.91], [6.05, 6.02, 10.03], [4.48, 11.0, 10.73], [4.52, 4.33, 10.91], [8.43, 7.92, 12.81], [8.48, 1.18, 13.09], [6.92, 6.2, 13.66], [6.91, 2.86, 13.87], [6.11, 10.65, 13.92], [8.32, 4.59, 14.88], [4.71, 8.92, 14.93], [4.82, 0.13, 15.15], [6.28, 7.25, 15.71], [6.33, 1.86, 15.99], [6.48, 10.26, 17.8], [6.53, 4.88, 18.08], [7.99, 11.99, 18.65], [8.1, 3.2, 18.86], [4.49, 7.53, 18.91], [6.7, 1.47, 19.87], [5.9, 9.26, 19.92], [5.89, 5.93, 20.14], [4.33, 10.94, 20.7], [4.38, 4.2, 20.98], [8.43, 7.92, 22.79], [8.48, 1.18, 23.07], [6.92, 6.2, 23.64], [6.91, 2.86, 23.86], [6.11, 10.65, 23.9], [8.32, 4.59, 24.86], [4.71, 8.92, 24.91], [4.82, 0.13, 25.13], [6.28, 7.25, 25.69], [6.33, 1.86, 25.97], [6.65, 10.32, 27.89], [6.73, 4.93, 28.01], [8.18, 12.05, 28.72], [8.28, 3.26, 28.83], [4.65, 7.6, 29.0], [6.86, 1.56, 29.84], [6.08, 9.32, 30.0], [6.08, 5.92, 30.1], [4.54, 11.0, 30.83], [4.54, 4.2, 30.85], [0.36, 4.9, 52.66], [5.42, 10.04, 51.36], [0.94, 5.29, 51.12], [6.68, 7.39, 50.51], [8.54, 6.84, 50.72], [4.79, 7.57, 50.67], [2.58, 8.24, 49.91], [7.43, 9.08, 49.8], [0.68, 8.29, 49.45], [6.36, 10.55, 49.52], [4.8, 9.78, 48.93], [6.74, 6.3, 48.77], [6.96, 11.08, 47.92], [0.29, 7.58, 47.63], [7.25, 6.84, 47.15], [4.4, 8.92, 47.18], [6.38, 8.38, 46.89], [8.23, 5.07, 46.82], [0.29, 9.81, 46.06], [5.01, 10.55, 46.01], [6.97, 10.01, 45.76], [1.26, 8.03, 45.72], [8.23, 7.28, 45.26], [4.41, 7.92, 45.08], [1.78, 8.56, 44.11], [6.56, 9.2, 43.92], [4.92, 8.45, 43.46], [7.83, 6.46, 43.42], [1.17, 5.93, 43.18], [5.89, 6.67, 43.12], [6.57, 11.41, 42.34], [8.46, 8.11, 42.29], [1.8, 7.58, 42.05], [7.54, 9.63, 42.0], [5.9, 8.88, 41.54], [7.85, 5.48, 41.36], [8.06, 10.16, 40.39], [1.39, 6.77, 40.2], [8.36, 6.01, 39.75], [5.49, 8.07, 39.7], [7.45, 7.53, 39.46], [3.56, 8.27, 39.4], [1.39, 8.98, 38.65], [6.08, 9.7, 38.57], [8.06, 9.17, 38.32], [5.2, 11.25, 38.32], [0.72, 6.46, 37.84], [5.49, 7.03, 37.57], [5.72, 11.78, 36.69], [7.66, 8.32, 36.52], [6.09, 7.54, 35.98], [0.33, 5.7, 36.06], [5.03, 9.02, 35.65], [7.04, 5.81, 35.62], [7.68, 10.5, 34.74], [1.05, 7.18, 34.78], [5.8, 10.7, 34.97], [0.06, 8.72, 34.36], [7.04, 8.02, 34.09], [0.68, 9.03, 32.79], [3.2, 8.94, 52.66], [8.36, 1.96, 51.36], [3.77, 9.33, 51.12], [0.9, 11.43, 50.51], [2.77, 10.88, 50.72], [7.62, 11.61, 50.67], [5.52, 0.15, 49.91], [1.76, 1.0, 49.8], [3.62, 0.21, 49.45], [0.69, 2.47, 49.52], [7.75, 1.7, 48.93], [0.96, 10.34, 48.77], [1.29, 2.99, 47.92], [3.13, 11.63, 47.63], [1.48, 10.88, 47.15], [7.34, 0.84, 47.18], [0.71, 0.3, 46.89], [2.46, 9.11, 46.82], [3.23, 1.73, 46.06], [7.96, 2.47, 46.01], [1.3, 1.93, 45.76], [4.1, 12.07, 45.72], [2.45, 11.32, 45.26], [7.24, 11.96, 45.08], [4.72, 0.48, 44.11], [0.89, 1.12, 43.92], [7.86, 0.37, 43.46], [2.05, 10.5, 43.42], [4.01, 9.97, 43.18], [0.11, 10.71, 43.12], [0.9, 3.33, 42.34], [2.79, 0.03, 42.29], [4.63, 11.62, 42.05], [1.87, 1.55, 42.0], [0.23, 0.8, 41.54], [2.07, 9.52, 41.36], [2.39, 2.08, 40.39], [4.23, 10.81, 40.2], [2.58, 10.05, 39.75], [8.33, 12.11, 39.7], [1.67, 11.57, 39.46], [6.5, 0.19, 39.4], [4.33, 0.89, 38.64], [0.41, 1.61, 38.56], [2.39, 1.07, 38.31], [8.15, 3.16, 38.33], [3.55, 10.5, 37.83], [8.34, 11.04, 37.51], [0.05, 3.69, 36.7], [1.99, 0.22, 36.51], [0.33, 11.56, 35.92], [3.17, 9.78, 36.03], [7.98, 0.91, 35.62], [1.28, 9.84, 35.52], [2.01, 2.43, 34.79], [3.92, 11.25, 34.73], [0.12, 2.61, 34.98], [3.03, 0.68, 34.35], [1.28, 12.08, 34.06], [3.63, 1.1, 32.82], [6.14, 0.86, 52.66], [2.58, 6.0, 51.36], [6.72, 1.25, 51.12], [3.84, 3.35, 50.51], [5.71, 2.8, 50.72], [1.96, 3.53, 50.67], [8.35, 4.2, 49.91], [4.6, 5.04, 49.8], [6.46, 4.25, 49.45], [3.53, 6.51, 49.52], [1.97, 5.74, 48.93], [3.9, 2.26, 48.77], [4.13, 7.03, 47.92], [6.07, 3.54, 47.63], [4.42, 2.79, 47.15], [1.57, 4.88, 47.18], [3.55, 4.34, 46.89], [5.4, 1.03, 46.82], [6.07, 5.77, 46.06], [2.18, 6.51, 46.01], [4.13, 5.97, 45.76], [7.04, 3.99, 45.72], [5.4, 3.24, 45.26], [1.57, 3.88, 45.08], [7.56, 4.52, 44.11], [3.73, 5.16, 43.92], [2.08, 4.41, 43.46], [4.99, 2.42, 43.42], [6.95, 1.89, 43.18], [3.06, 2.63, 43.12], [3.73, 7.37, 42.34], [5.62, 4.07, 42.29], [7.58, 3.54, 42.05], [4.71, 5.59, 42.0], [3.06, 4.84, 41.54], [5.02, 1.44, 41.36], [5.22, 6.12, 40.39], [7.17, 2.73, 40.2], [5.53, 1.97, 39.75], [2.66, 4.03, 39.7], [4.61, 3.49, 39.46], [0.72, 4.23, 39.4], [7.17, 4.93, 38.64], [3.24, 5.66, 38.56], [5.22, 5.13, 38.33], [2.37, 7.21, 38.33], [6.5, 2.41, 37.83], [2.66, 2.96, 37.56], [2.88, 7.76, 36.71], [4.83, 4.27, 36.53], [3.27, 3.48, 35.97], [6.12, 1.67, 36.04], [2.19, 4.95, 35.67], [4.22, 1.77, 35.57], [4.83, 6.48, 34.83], [6.85, 3.17, 34.77], [2.94, 6.65, 35.03], [5.84, 4.71, 34.43], [4.21, 4.01, 34.11], [6.43, 5.17, 32.9]], "relaxed_positions_A": [[2.31, 10.37, 7.82], [2.38, 4.96, 7.98], [3.85, 12.05, 8.67], [3.94, 3.3, 8.82], [0.33, 7.64, 8.87], [2.53, 1.57, 9.81], [1.75, 9.35, 9.91], [1.75, 6.02, 10.03], [0.17, 11.0, 10.73], [0.22, 4.33, 10.91], [4.12, 7.92, 12.81], [4.18, 1.18, 13.09], [2.62, 6.2, 13.66], [2.61, 2.86, 13.87], [1.81, 10.65, 13.92], [4.01, 4.59, 14.88], [0.4, 8.92, 14.93], [0.52, 0.13, 15.15], [1.97, 7.25, 15.71], [2.02, 1.86, 15.99], [2.17, 10.26, 17.8], [2.23, 4.88, 18.08], [3.68, 11.99, 18.65], [3.8, 3.2, 18.86], [0.18, 7.53, 18.91], [2.39, 1.47, 19.87], [1.59, 9.26, 19.92], [1.58, 5.93, 20.14], [0.02, 10.94, 20.7], [0.07, 4.2, 20.98], [4.12, 7.92, 22.79], [4.18, 1.18, 23.07], [2.62, 6.2, 23.64], [2.61, 2.86, 23.86], [1.81, 10.65, 23.9], [4.01, 4.59, 24.86], [0.4, 8.92, 24.91], [0.52, 0.13, 25.13], [1.97, 7.25, 25.69], [2.02, 1.86, 25.97], [2.33, 10.28, 27.9], [2.34, 4.95, 28.06], [3.83, 12.02, 28.73], [3.91, 3.24, 28.74], [0.33, 7.59, 29.0], [2.51, 1.53, 29.8], [1.7, 9.34, 30.01], [1.74, 5.94, 30.15], [0.15, 11.07, 30.75], [0.23, 4.22, 30.95], [6.62, 10.37, 7.82], [6.69, 4.96, 7.98], [8.16, 12.05, 8.67], [8.25, 3.3, 8.82], [4.64, 7.64, 8.87], [6.84, 1.57, 9.81], [6.05, 9.35, 9.91], [6.05, 6.02, 10.03], [4.48, 11.0, 10.73], [4.52, 4.33, 10.91], [8.43, 7.92, 12.81], [8.48, 1.18, 13.09], [6.92, 6.2, 13.66], [6.91, 2.86, 13.87], [6.11, 10.65, 13.92], [8.32, 4.59, 14.88], [4.71, 8.92, 14.93], [4.82, 0.13, 15.15], [6.28, 7.25, 15.71], [6.33, 1.86, 15.99], [6.48, 10.26, 17.8], [6.53, 4.88, 18.08], [7.99, 11.99, 18.65], [8.1, 3.2, 18.86], [4.49, 7.53, 18.91], [6.7, 1.47, 19.87], [5.9, 9.26, 19.92], [5.89, 5.93, 20.14], [4.33, 10.94, 20.7], [4.38, 4.2, 20.98], [8.43, 7.92, 22.79], [8.48, 1.18, 23.07], [6.92, 6.2, 23.64], [6.91, 2.86, 23.86], [6.11, 10.65, 23.9], [8.32, 4.59, 24.86], [4.71, 8.92, 24.91], [4.82, 0.13, 25.13], [6.28, 7.25, 25.69], [6.33, 1.86, 25.97], [6.64, 10.28, 27.87], [6.72, 4.92, 28.02], [8.12, 12.05, 28.68], [8.25, 3.23, 28.84], [4.62, 7.58, 28.95], [6.83, 1.53, 29.88], [6.04, 9.28, 29.97], [6.04, 5.91, 30.09], [4.51, 10.98, 30.8], [4.53, 4.17, 30.85], [0.37, 4.9, 52.67], [5.42, 10.04, 51.37], [0.94, 5.29, 51.13], [6.68, 7.39, 50.51], [8.55, 6.83, 50.73], [4.8, 7.57, 50.68], [2.58, 8.23, 49.92], [7.44, 9.07, 49.81], [0.68, 8.29, 49.46], [6.37, 10.55, 49.52], [4.81, 9.78, 48.94], [6.74, 6.3, 48.78], [6.97, 11.07, 47.93], [0.3, 7.58, 47.64], [7.26, 6.83, 47.16], [4.41, 8.91, 47.18], [6.39, 8.38, 46.9], [8.24, 5.07, 46.82], [0.3, 9.8, 46.07], [5.02, 10.54, 46.01], [6.97, 10.01, 45.77], [1.27, 8.02, 45.73], [8.24, 7.27, 45.27], [4.41, 7.91, 45.09], [1.78, 8.55, 44.12], [6.57, 9.2, 43.93], [4.92, 8.44, 43.47], [7.83, 6.46, 43.43], [1.18, 5.92, 43.18], [5.9, 6.66, 43.13], [6.57, 11.41, 42.35], [8.46, 8.11, 42.3], [1.81, 7.57, 42.06], [7.55, 9.63, 42.01], [5.9, 8.88, 41.55], [7.86, 5.48, 41.37], [8.06, 10.16, 40.4], [1.4, 6.76, 40.21], [8.37, 6.0, 39.75], [5.5, 8.06, 39.71], [7.45, 7.53, 39.47], [3.56, 8.27, 39.41], [1.4, 8.97, 38.65], [6.09, 9.69, 38.58], [8.07, 9.17, 38.3], [5.21, 11.24, 38.31], [0.72, 6.46, 37.85], [5.49, 7.04, 37.59], [5.74, 11.77, 36.7], [7.67, 8.31, 36.53], [6.09, 7.54, 35.99], [0.33, 5.72, 36.05], [5.04, 9.02, 35.68], [7.03, 5.8, 35.64], [7.68, 10.49, 34.77], [1.06, 7.18, 34.78], [5.79, 10.7, 34.91], [0.06, 8.72, 34.37], [7.03, 8.01, 34.12], [0.66, 9.05, 32.82], [3.2, 8.94, 52.67], [8.37, 1.96, 51.37], [3.78, 9.33, 51.13], [0.91, 11.43, 50.51], [2.77, 10.87, 50.73], [7.63, 11.61, 50.68], [5.53, 0.15, 49.92], [1.77, 0.99, 49.81], [3.63, 0.2, 49.46], [0.7, 2.47, 49.52], [7.75, 1.7, 48.94], [0.97, 10.34, 48.78], [1.3, 2.99, 47.93], [3.13, 11.62, 47.64], [1.48, 10.87, 47.16], [7.35, 0.83, 47.18], [0.72, 0.3, 46.9], [2.46, 9.11, 46.82], [3.24, 1.72, 46.07], [7.96, 2.46, 46.01], [1.31, 1.93, 45.77], [4.11, 12.06, 45.73], [2.46, 11.31, 45.27], [7.25, 11.96, 45.09], [4.73, 0.47, 44.12], [0.9, 1.12, 43.93], [7.87, 0.36, 43.47], [2.06, 10.5, 43.43], [4.01, 9.97, 43.18], [0.12, 10.71, 43.13], [0.91, 3.33, 42.35], [2.79, 0.02, 42.3], [4.64, 11.61, 42.06], [1.88, 1.55, 42.01], [0.24, 0.79, 41.55], [2.08, 9.52, 41.37], [2.39, 2.08, 40.4], [4.23, 10.8, 40.21], [2.59, 10.05, 39.75], [8.33, 12.1, 39.71], [1.68, 11.57, 39.47], [6.51, 0.19, 39.41], [4.34, 0.89, 38.65], [0.42, 1.6, 38.57], [2.4, 1.07, 38.29], [8.16, 3.15, 38.32], [3.56, 10.5, 37.84], [8.34, 11.04, 37.53], [0.06, 3.68, 36.7], [2.0, 0.21, 36.52], [0.33, 11.56, 35.93], [3.18, 9.79, 36.01], [7.98, 0.91, 35.64], [1.28, 9.83, 35.55], [2.01, 2.43, 34.81], [3.92, 11.25, 34.74], [0.11, 2.6, 34.91], [3.03, 0.68, 34.36], [1.28, 12.07, 34.09], [3.62, 1.11, 32.84], [6.15, 0.86, 52.67], [2.59, 6.0, 51.37], [6.72, 1.25, 51.13], [3.85, 3.35, 50.51], [5.72, 2.79, 50.73], [1.96, 3.52, 50.68], [8.36, 4.19, 49.92], [4.6, 5.03, 49.81], [6.46, 4.24, 49.46], [3.53, 6.51, 49.52], [1.97, 5.74, 48.94], [3.91, 2.26, 48.78], [4.14, 7.03, 47.93], [6.08, 3.54, 47.64], [4.43, 2.79, 47.16], [1.57, 4.87, 47.18], [3.55, 4.34, 46.9], [5.41, 1.03, 46.82], [6.07, 5.76, 46.07], [2.18, 6.5, 46.01], [4.14, 5.97, 45.77], [7.05, 3.98, 45.73], [5.4, 3.23, 45.27], [1.58, 3.87, 45.09], [7.56, 4.51, 44.12], [3.73, 5.16, 43.93], [2.09, 4.4, 43.47], [5.0, 2.42, 43.43], [6.95, 1.88, 43.18], [3.06, 2.62, 43.13], [3.74, 7.37, 42.35], [5.63, 4.07, 42.3], [7.58, 3.53, 42.06], [4.71, 5.59, 42.01], [3.07, 4.83, 41.55], [5.02, 1.44, 41.37], [5.23, 6.12, 40.4], [7.18, 2.72, 40.21], [5.53, 1.96, 39.75], [2.66, 4.02, 39.71], [4.62, 3.49, 39.47], [0.73, 4.23, 39.41], [7.18, 4.93, 38.65], [3.25, 5.65, 38.57], [5.24, 5.13, 38.31], [2.38, 7.2, 38.32], [6.5, 2.41, 37.85], [2.66, 2.96, 37.57], [2.89, 7.74, 36.71], [4.83, 4.26, 36.55], [3.27, 3.48, 35.97], [6.12, 1.68, 36.02], [2.2, 4.95, 35.69], [4.22, 1.76, 35.59], [4.82, 6.48, 34.85], [6.86, 3.16, 34.77], [2.93, 6.64, 34.97], [5.84, 4.71, 34.44], [4.21, 4.0, 34.13], [6.44, 5.19, 32.92]], "largest_force_eV_per_A": 0.013}, "notes_on_the_results": {"warnings": ["ZnWO₄'s bare levels, and so the dipole, are those of its partly filled plane, and may be far from a real surface's. So may the line-up, where the crystals hardly bond.", "In r²SCAN's narrower gaps the two crystals' bands overlap, so charge that passes between them may make the offsets too small."]}, "run_times": ["structure search with the learned potential PET-MAD and D3 (280 atoms): 966 s on 16 vCPUs (AMD EPYC).", "r²SCAN+rVV10 potentials and edges of a bulk crystal in our DFT code, 2 runs (12 to 20 atoms): 7 to 11 s each on 16 vCPUs (AMD EPYC, Intel Xeon).", "HSE06 band edges of a bulk crystal in our DFT code, 2 runs (12 to 20 atoms): 9 to 35 s each on 16 vCPUs (AMD EPYC).", "r²SCAN+rVV10 relaxation of a slab in our DFT code, 5 runs (100 to 280 atoms): 134 to 1,490 s each on 16 vCPUs (Intel Xeon).", "r²SCAN+rVV10 single point of a slab in our DFT code, 2 runs (280 atoms): 398 to 478 s each on 60 vCPUs (Intel Xeon).", "r²SCAN+rVV10 single point of a slab in our DFT code, 3 runs (100 to 180 atoms): 146 to 246 s each on 16 vCPUs (Intel Xeon)."]}